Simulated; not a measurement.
{"property": "nucleation of a metal on a surface: a small cluster, flat against heaped", "metal": "Rh", "atoms": 5, "substrate": "bare ZrN(100)", "series": ["Rh clusters on bare ZrN(100), by the number of atoms", "Clusters of 5 atoms on bare ZrN(100), by the metal", "Clusters of 5 Rh atoms, by the substrate"], "slab": "The slab was cut from the bulk crystal, with 4 atomic layers. The lowest 2 are held at the bulk's places. Its cell has 104 atoms. ", "method": "Plane-wave PAW DFT, with a dipole correction, a 3×3 k-mesh and 0.15 eV of Gaussian smearing, from which the energies are extrapolated to none. r²SCAN+rVV10 (cutoff 510 eV) chose the structures. RPBE (510 eV) and PBEsol (510 eV) relaxed those again wherever they give a value, with no wider search. All are on r²SCAN+rVV10's lattice. In the DFT code each final energy had a search for lower electronic states with collinear spins, which doesn't try every magnetic order. There is no spin–orbit, zero-point or thermal term, and no vibrations were calculated. The free atom is in each method's lowest state, which needn't be the real atom's.", "search": "The learned potentials PET-MAD-S v1.6.0 and PET-OMat-S v1.0.0 (with D3) and a third one relaxed 470 random, grown and altered starts, and any that split or came within 4.3 Å of its periodic image was dropped. r²SCAN+rVV10 at 450 eV on a 2×2 k-mesh shifted off Γ began to relax 21 of their low structures, and went on with 4, of which 2 had the full settings. A potential also chose some of the relaxations' steps, but every structure here ends on DFT's own forces (at most 0.06 eV/Å, or 0.08 in the other relaxed methods).", "definitions": "A cluster is heaped if an atom sits on top of others, or stands over 1.2 Å above one and clearly further from the slab, so an upright one counts. Any other is called flat, and can be tilted, puckered or even three-dimensional. Either may be a saddle. One under which a bond of the slab has parted counts apart, as reacted. Reactions, alloying and defects weren't searched for. But for their difference, the energies are of the lower of flat and heaped, and a positive binding is a gain.", "known_errors": "This method missed our own marks against measurements. In r²SCAN+rVV10, dimers' binding on metals had a median error of 47% (0.09 eV; always guessing the measured median gives 34%), too strong in 6 of 14, with the right sign in 10 of 11 changes over 0.1 eV. Lone atoms' binding, nearly all on metals, had a median error of 26% (0.53 eV; always guessing the measured median gives 15%), too strong in 21 of 26, with the right sign in 48 of 62 changes over 0.1 eV. Whether the flat cluster of six is the lower gave the observed wetting in 50 of 59 pairs, and wrongly said 'wets' in 9 and 'does not wet' in 0, while guessing that metals alone are wetted gets 50. No nitride, silica or passivated face was among these. A search of twice the effort from another seed, on 25 random pairs of this sort, ended over 0.1 eV lower for 8 of 129 structures and as much higher for 1 (by at most 1.2 eV, or 11% of that one's binding against free atoms). It found 6 forms that the first hadn't, and missed 3. With a denser mesh (and a metal one layer thicker) or a wider sheet, the binding per atom of 12 clusters of four against free atoms moved by at most 0.09 eV (2%). Heaped less flat moved by at most 0.11 eV (10% of its mean size), but for one case whose new search missed the lowest heap, by 2.0 eV.", "doubts": ["Some of these results are doubtful; see the notes after them."], "energies_eV": {"heaped less flat, for the whole cluster (positive if flat is lower)": {"r²SCAN+rVV10": -0.73, "RPBE": -0.81, "PBEsol": -0.88}, "binding per atom, against lone adatoms": {"r²SCAN+rVV10": 0.54, "RPBE": 0.46, "PBEsol": 0.62}, "binding of the last atom, against a lone adatom": {"r²SCAN+rVV10": 1.15, "RPBE": 0.93, "PBEsol": 1.31}, "energy per atom over the bulk metal": {"r²SCAN+rVV10": 0.68, "RPBE": 0.59, "PBEsol": 0.82}, "binding per atom, against free atoms": {"r²SCAN+rVV10": 5.1, "RPBE": 4.4, "PBEsol": 5.86}, "binding against two clusters, of 3 and 2 atoms": {"r²SCAN+rVV10": 1.05, "RPBE": 1.08, "PBEsol": 1.26}}, "agreement_on_the_sign": {"heaped less flat, for the whole cluster (positive if flat is lower)": "all 3 methods agree", "binding per atom, against lone adatoms": "all 3 methods agree"}, "structures_in_r²SCAN+rVV10": {"surface_cell_ang": [[11.67, 0.0], [0.0, 11.67]], "flat": {"shape": "planar", "raised_atoms": 0, "distances_between_neighbours_ang": [2.87, 2.93, 2.95, 2.96, 3.01], "each_atom's_nearest_in_the_slab_ang": ["N 1.99", "N 1.99", "N 1.98", "N 1.97", "N 1.98"], "heights_over_the_clean_slab's_highest_atom_but_H_ang": [1.74, 1.76, 1.73, 1.73, 1.72], "largest_move_of_a_slab_atom_but_H_ang": 0.24, "bader_charge_e": -2.73, "atoms'_Hirshfeld_moments_muB": [0.1, 0.3, 0.2, 0.1, 0.1], "moment_of_the_cell_muB": 0.6, "work_function_eV": 3.53, "binding_within_the_cluster_lifted_off_and_frozen_eV": 6.68, "binding_of_that_frozen_cluster_to_the_slab_eV": 18.1, "distance_to_its_periodic_image_ang": 5.0, "atoms_from_its_middle_ang": ["Rh 3.66 -0.87 0.00", "Rh 1.20 0.61 0.02", "Rh -0.58 -1.81 -0.01", "Rh -3.03 -0.16 -0.01", "Rh -1.25 2.22 -0.01"], "nearest_slab_atoms_ang": ["N -3.25 -0.23 -1.97", "N -1.44 2.50 -1.96", "N -0.51 -2.04 -1.97", "N 4.01 -1.15 -1.93", "N 1.28 0.70 -1.97", "Zr -0.97 0.23 -1.74", "Zr 3.52 1.17 -1.71", "Zr 1.72 -1.60 -1.69", "Zr 0.83 2.95 -1.71", "Zr -2.77 -2.49 -1.70", "Zr -3.68 2.05 -1.71", "Zr -5.45 -0.67 -1.70", "Zr -0.08 -4.27 -1.78", "Zr -1.88 4.72 -1.79", "Zr 4.43 -3.39 -1.81"]}, "heaped": {"shape": "three-dimensional", "raised_atoms": 1, "distances_between_neighbours_ang": [2.61, 2.61, 2.61, 2.61, 2.81, 2.81, 2.81, 2.81], "each_atom's_nearest_in_the_slab_ang": ["N 1.99", "N 1.99", "N 1.99", "Zr 3.47", "N 1.99"], "heights_over_the_clean_slab's_highest_atom_but_H_ang": [1.71, 1.71, 1.71, 3.4, 1.71], "largest_move_of_a_slab_atom_but_H_ang": 0.25, "bader_charge_e": -2.37, "atoms'_Hirshfeld_moments_muB": [0.0, 0.0, 0.0, 0.0, 0.0], "moment_of_the_cell_muB": 0.0, "work_function_eV": 3.66, "binding_within_the_cluster_lifted_off_and_frozen_eV": 11.07, "binding_of_that_frozen_cluster_to_the_slab_eV": 14.44, "distance_to_its_periodic_image_ang": 7.8, "atoms_from_its_middle_ang": ["Rh -0.39 1.95 -0.34", "Rh 1.95 0.39 -0.34", "Rh 0.39 -1.95 -0.34", "Rh 0.00 0.00 1.35", "Rh -1.95 -0.39 -0.34"], "nearest_slab_atoms_ang": ["N -2.30 -0.46 -2.30", "N -0.46 2.30 -2.30", "N 0.46 -2.30 -2.30", "N 2.30 0.46 -2.30", "Zr 0.00 0.00 -2.12", "Zr -1.80 -2.70 -1.99", "Zr -2.70 1.80 -1.99", "Zr 1.80 2.70 -1.99", "Zr 2.70 -1.80 -1.99", "Zr 4.48 0.90 -2.08", "Zr 0.90 -4.48 -2.08", "Zr -4.48 -0.90 -2.08", "Zr -0.90 4.48 -2.08"]}}, "lone_adatom": {"binding_against_the_free_atom_eV": {"r²SCAN+rVV10": 4.56, "RPBE": 3.94, "PBEsol": 5.23}, "in_r²SCAN+rVV10": {"each_atom's_nearest_in_the_slab_ang": ["N 1.95"], "heights_over_the_clean_slab's_highest_atom_but_H_ang": [1.69], "largest_move_of_a_slab_atom_but_H_ang": 0.25, "bader_charge_e": -0.73, "atoms'_Hirshfeld_moments_muB": [0.0], "moment_of_the_cell_muB": 0.0, "work_function_eV": 2.6}}, "free_atom's_unpaired_electrons": {"r²SCAN+rVV10": 3.0, "RPBE": 3.0, "PBEsol": 3.0}, "bulk_metal_cohesive_energy_eV": {"r²SCAN+rVV10": 5.79, "RPBE": 4.99, "PBEsol": 6.67}, "clean_slab_in_r²SCAN+rVV10": {"work_function_eV": 2.29}, "other_runs": "Those of the lone adatom, the clean slab and the other references are in this pair's record of two atoms, and each smaller cluster's in its own.", "notes_on_the_results": {"doubts": ["The program questioned the state or energy of the heaped cluster of 4 in RPBE (density_in_vacuum) and the heaped cluster in RPBE (density_in_vacuum)."]}, "run_times": ["relaxations with a learned potential, and not DFT, 5 runs (109 atoms): 1 to 28 s each on one shared H100.", "search for a cluster's structures on the learned potential PET-MAD-S v1.6.0 (109 atoms): 547 s on 8 vCPUs (AMD EPYC).", "search for a cluster's structures on the learned potential PET-OMat-S v1.0.0 (109 atoms): 419 s on 8 vCPUs (AMD EPYC).", "r²SCAN+rVV10 points of a first look at a cluster, in the DFT code, 12 runs (109 atoms): 137 to 587 s each on 16 vCPUs (AMD EPYC, Intel Xeon).", "r²SCAN+rVV10 points of a first look at a cluster (first steps chosen on PET-OMat-S v1.0.0, corrected to them), in the DFT code, 5 runs (109 atoms): 203 to 635 s each on 16 vCPUs (AMD EPYC, Intel Xeon).", "r²SCAN+rVV10 points of a first look at a cluster (first steps chosen on PET-MAD-S v1.6.0, corrected to them), in the DFT code, 4 runs (109 atoms): 165 to 230 s each on 16 vCPUs (AMD EPYC, Intel Xeon).", "r²SCAN+rVV10 points that relax a cluster (first steps chosen on PET-OMat-S v1.0.0, corrected to them), in the DFT code (109 atoms): 154 s on 8 vCPUs (Intel Xeon).", "r²SCAN+rVV10 points that relax a cluster, with the search for lower states (first steps chosen on PET-MAD-S v1.6.0, corrected to them), in the DFT code (109 atoms): 1,159 s on 32 vCPUs (AMD EPYC).", "r²SCAN+rVV10 points that relax a cluster, with the search for lower states (first steps chosen on PET-OMat-S v1.0.0, corrected to them), in the DFT code (109 atoms): 939 s on 32 vCPUs (AMD EPYC).", "RPBE points that relax a cluster, with the search for lower states (first steps chosen on PET-MAD-S v1.6.0, corrected to them), in the DFT code (109 atoms): 573 s on 32 vCPUs (AMD EPYC).", "PBEsol points that relax a cluster, with the search for lower states (first steps chosen on PET-MAD-S v1.6.0, corrected to them), in the DFT code (109 atoms): 529 s on 32 vCPUs (Intel Xeon).", "r²SCAN+rVV10 single points of a cluster lifted off its slab, with the search for lower states, in the DFT code, 2 runs (5 atoms): 824 to 1,251 s each on 8 vCPUs (AMD EPYC, Intel Xeon).", "RPBE points that relax a cluster, with the search for lower states (first steps chosen on PET-OMat-S v1.0.0, corrected to them), in the DFT code (109 atoms): 273 s on 32 vCPUs (AMD EPYC).", "PBEsol points that relax a cluster, with the search for lower states (first steps chosen on PET-OMat-S v1.0.0, corrected to them), in the DFT code (109 atoms): 412 s on 32 vCPUs (Intel Xeon)."]}